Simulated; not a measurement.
{"material": "Fm-3m Pd(100) on Pa-3 ZnSe₂(100)", "family": "metals on semiconductors and insulators", "design": {"substrate": "ZnSe2", "film": "Pd", "fit": 1}, "method": "One abrupt interface between two stoichiometric slabs in vacuum, at 0 K, with the film strained to the substrate. Indices are on the axes of each space group's standard setting. Each crystal was relaxed beforehand in r²SCAN+rVV10 in VASP. The learned potential PET-MAD ranked its faces and endings, and with D3 chose the arrangement, and but for magnetic metals and some other magnets set the film's thinning and inner displacements and each slab's far face, which DFT holds as they are. r²SCAN+rVV10 in our DFT code (PAW, 480 eV, dipole correction) relaxed up to 6 Å on each side of the interface, and the same atoms of each slab alone, for up to three pairs of endings. The values are those of the pair with the highest work of separation less the cost of its two cuts, which is the potential's less what the bare slabs gain in DFT. Band edges are those of the unstrained bulk crystals in HSE06, plus any spin–orbit shift from r²SCAN in VASP, lined up by the atoms' potentials in each slab's middle, and followed to the interface along any field there.", "check_against_measurements": {"summary": "The barriers were compared with published measurements on 249 pairs, whatever face was measured and with a pair's two barriers related by its measured gap, and were 0.45 eV off for electrons and 0.53 for holes (root mean square), with the largest misses on wide gaps. Their differences between two substrates under one metal beat predicting none, though for electrons only narrowly without the gaps of over 5 eV, but those between two metals on one substrate didn't: they were 0.44 eV off against 0.38, though 70% of those measured at 0.2 eV or more had the right sign. The works were compared with those of 62 pairs, mostly from liquid drops on ceramics or glass and then raised by 28% (the median by which the solid metals' calculated surface energies exceed their liquids' measured surface tensions), and were 0.76 J/m² too high on average, most of all on nitrides, SiC and diamond, and their differences were worse than predicting none (1.04 against 0.54 J/m²). The dipole is unchecked. Where two metals' barriers were calculated to differ by 0.65 eV or more, the measured difference was typically a third of that, so a ranking of metals is the calculation's, and may not hold in real contacts. The 25 electron barriers that were calculated at 0.6 eV or less, with 1.5 eV or more for holes, were 0.5 eV too low on average. About a fifth of the library was added after this comparison: most of its magnets, ordered alloys and semimetals, every crystal of over 24 atoms, and those with Pr, Nd or a noble gas. Eleven electron barriers with those metals, seven of them Cr's, were then 0.77 eV off, or 0.43 without Cr on BN, which was 2.2 eV too low. Three more were stopped unfinished.", "properties": {"electron barrier": {"bar": "missed, with an error in a change of substrate of 0.63 eV, against a bar of 0.40 and 1.31 for predicting no change", "least_change_taken_as_resolved": "0.65 eV"}, "hole barrier": {"bar": "missed, with an error in a change of substrate of 0.80 eV, against a bar of 0.40 and 1.71 for predicting no change", "least_change_taken_as_resolved": "0.8 eV"}}, "failed": {"a barrier's change between two metals on one substrate": "an error of 0.44 eV, against a bar of 0.40 and 0.38 for predicting no change", "work of separation": "an error in a change of 1.04 J/m², against a bar of 0.45 and 0.54 for predicting no change"}}, "known_limit": "Against measurements of liquid metals on crystals with a gap, this method's works of separation did worse than predicting no change. They are those of ideal, clean faces, and can be many times the measured ones, above all on diamond, SiC and nitrides.", "warnings": ["Nothing tests how far the two crystals would react in time, or whether this interface could be grown. Other faces, endings or oxygen contents can give very different values."], "caution": "Some of these results are doubtful; see the notes after them.", "substrate": {"formula": "ZnSe2", "space_group": "Pa-3", "lattice_lengths_A": [6.28, 6.28, 6.28], "face": "(100)", "cells_in_the_ending": 1, "outer_planes_before_relaxing": "Se₂, Zn₂ at 0.7 Å, Se₂ at 1.4 Å", "on_the_relaxed_bare_face": "each element's outermost atom lies at a depth of 0.0 Å for Se and 1.0 Å for Zn", "hse06_gap_eV": 1.65, "r2scan_rvv10_gap_without_spin_orbit_coupling_eV": 1.12, "spin_orbit_coupling_included": true, "bare_ionisation_energy_eV": 5.35, "bare_electron_affinity_eV": 3.7}, "film": {"formula": "Pd", "space_group": "Fm-3m", "lattice_lengths_A": [3.897, 3.897, 3.897], "face": "(100)", "cells_in_the_ending": 1, "outer_planes_before_relaxing": "Pd, Pd at 1.9 Å", "note": "The lattice lengths are the unstrained crystal's, and the bare levels the strained film's.", "bare_work_function_eV": 5.15}, "fit": "5 cells of Pd(100) on 1 of ZnSe₂(100), with [031] along [010], in 39.4 Å² and 78 atoms; the film is strained by +1.9% and +1.9% in the plane and −3.0% along its normal", "values": {"electron_barrier_eV": 1.53, "hole_barrier_eV": 0.12, "work_of_separation_J_per_m2": 2.33, "shortest_distance_across_A": 2.36, "interface_dipole_eV": -0.08}, "standard_errors": {"electron_barrier_eV": 0.2, "hole_barrier_eV": 0.2, "interface_dipole_eV": 0.2}, "definitions": {"electron_barrier_eV": "The substrate's conduction edge less the Fermi level.", "hole_barrier_eV": "The Fermi level less the substrate's valence edge.", "work_of_separation_J_per_m2": "The energy to part the interface into two relaxed slabs, with the film still strained.", "shortest_distance_across_A": "The shortest distance between an atom of the substrate and one of the film.", "interface_dipole_eV": "How far joining raises the film's levels against the substrate's, from where a common vacuum level puts them.", "standard_errors": "Rough allowances for tied endings, a field in a slab, charge in r²SCAN's bands or a semimetal's gap on the k-mesh. They aren't statistical, and leave out the method's own error."}, "search": ["the learned potential PET-MAD, with D3's dispersion, relaxed 32 placings, and has a work of separation of 2.34 J/m² for this one", "ZnSe₂ ends, before relaxing and in one cell of its face, in Se₂, Zn₂ at 0.7 Å, Se₂ at 1.4 Å"], "other_endings": [], "bonding": "shortest distance across 2.36 Å (Pd–Se, the film's atom first); contacts within 1.17 times their covalent radii and 0.7 Å of both atoms' shortest: Pd–Se 20.3 per nm² at 2.36–2.61 Å, Pd–Zn 5.1 per nm² at 2.58–2.73 Å", "structure": {"cell_A": [[6.28, 0.0, 0.0], [0.0, 6.28, 0.0], [0.0, 0.0, 48.0]], "symbols": "Se Se Zn Zn Se Se Se Se Zn Zn Se Se Se Se Zn Zn Se Se Se Se Zn Zn Se Se Se Se Zn Zn Se Se Se Se Zn Zn Se Se Se Se Zn Zn Se Se Se Se Zn Zn Se Se Pd Pd Pd Pd Pd Pd Pd Pd Pd Pd Pd Pd Pd Pd Pd Pd Pd Pd Pd Pd Pd Pd Pd Pd Pd Pd Pd Pd Pd Pd", "substrate_atoms": 48, "positions_from_the_learned_potential_A": [[3.84, 3.96, 6.54], [5.58, 0.82, 6.54], [6.07, 3.19, 7.51], [3.36, 0.04, 7.5], [2.44, 2.52, 7.82], [0.7, 5.67, 7.83], [3.85, 5.58, 9.82], [5.58, 2.44, 9.82], [0.07, 6.25, 10.33], [3.08, 3.11, 10.33], [2.45, 0.69, 11.12], [0.69, 3.83, 11.12], [3.82, 3.82, 12.87], [5.6, 0.68, 12.87], [0.0, 3.14, 13.56], [3.14, 0.0, 13.56], [2.46, 2.46, 14.24], [0.68, 5.6, 14.24], [3.82, 5.6, 16.01], [5.6, 2.46, 16.01], [0.0, 0.0, 16.7], [3.14, 3.14, 16.7], [2.46, 0.68, 17.38], [0.68, 3.82, 17.38], [3.82, 3.82, 19.15], [5.6, 0.68, 19.15], [0.0, 3.14, 19.84], [3.14, 0.0, 19.84], [2.46, 2.46, 20.52], [0.68, 5.6, 20.52], [3.82, 5.6, 22.29], [5.6, 2.46, 22.29], [0.0, 0.0, 22.98], [3.14, 3.14, 22.98], [2.46, 0.68, 23.66], [0.68, 3.82, 23.66], [3.87, 3.82, 25.37], [5.6, 0.68, 25.41], [0.0, 3.16, 26.21], [3.16, 6.24, 26.15], [2.49, 2.47, 26.74], [0.66, 5.6, 26.78], [3.4, 5.81, 28.62], [6.0, 2.63, 28.77], [5.1, 0.69, 29.82], [3.83, 3.51, 28.57], [2.55, 2.51, 30.68], [0.96, 5.34, 30.62], [4.88, 3.9, 41.46], [5.51, 5.78, 39.6], [4.89, 3.9, 37.74], [5.52, 5.78, 35.86], [4.89, 3.89, 33.96], [5.41, 5.79, 32.07], [6.14, 1.39, 41.46], [0.49, 3.27, 39.6], [6.14, 1.39, 37.74], [0.49, 3.27, 35.86], [6.14, 1.42, 33.99], [0.47, 3.29, 31.9], [2.37, 2.64, 41.46], [3.0, 4.53, 39.6], [2.37, 2.64, 37.74], [3.0, 4.53, 35.86], [2.38, 2.64, 33.97], [3.02, 4.53, 31.98], [3.63, 0.13, 41.46], [4.26, 2.01, 39.6], [3.63, 0.13, 37.74], [4.25, 2.02, 35.86], [3.64, 0.1, 33.99], [4.39, 1.98, 32.07], [1.12, 5.15, 41.46], [1.75, 0.76, 39.6], [1.12, 5.15, 37.74], [1.75, 0.76, 35.86], [1.11, 5.15, 33.98], [1.73, 0.76, 32.13]], "relaxed_positions_A": [[3.84, 3.96, 6.54], [5.58, 0.82, 6.54], [6.07, 3.19, 7.51], [3.36, 0.04, 7.5], [2.44, 2.52, 7.82], [0.7, 5.67, 7.83], [3.85, 5.58, 9.82], [5.58, 2.44, 9.82], [0.07, 6.25, 10.33], [3.08, 3.11, 10.33], [2.45, 0.69, 11.12], [0.69, 3.83, 11.12], [3.82, 3.82, 12.87], [5.6, 0.68, 12.87], [0.0, 3.14, 13.56], [3.14, 0.0, 13.56], [2.46, 2.46, 14.24], [0.68, 5.6, 14.24], [3.82, 5.6, 16.01], [5.6, 2.46, 16.01], [0.0, 0.0, 16.7], [3.14, 3.14, 16.7], [2.46, 0.68, 17.38], [0.68, 3.82, 17.38], [3.82, 3.82, 19.15], [5.6, 0.68, 19.15], [0.0, 3.14, 19.84], [3.14, 0.0, 19.84], [2.46, 2.46, 20.52], [0.68, 5.6, 20.52], [3.82, 5.6, 22.29], [5.6, 2.46, 22.29], [0.0, 0.0, 22.98], [3.14, 3.14, 22.98], [2.46, 0.68, 23.66], [0.68, 3.82, 23.66], [3.86, 3.83, 25.37], [5.6, 0.7, 25.44], [0.02, 3.18, 26.17], [3.12, 6.24, 26.13], [2.5, 2.48, 26.75], [0.64, 5.61, 26.82], [3.41, 5.84, 28.63], [6.0, 2.67, 28.79], [5.14, 0.68, 29.8], [3.8, 3.52, 28.59], [2.56, 2.46, 30.69], [0.95, 5.33, 30.63], [4.89, 3.88, 41.49], [5.52, 5.77, 39.64], [4.89, 3.88, 37.77], [5.52, 5.77, 35.9], [4.9, 3.88, 33.98], [5.4, 5.78, 32.07], [6.15, 1.37, 41.49], [0.5, 3.26, 39.64], [6.15, 1.37, 37.77], [0.5, 3.26, 35.89], [6.13, 1.42, 34.01], [0.49, 3.3, 31.92], [2.38, 2.63, 41.49], [3.01, 4.51, 39.64], [2.38, 2.63, 37.77], [3.01, 4.51, 35.9], [2.38, 2.61, 34.0], [3.02, 4.49, 31.99], [3.63, 0.12, 41.49], [4.26, 2.0, 39.64], [3.64, 0.12, 37.77], [4.26, 2.0, 35.89], [3.65, 0.07, 34.01], [4.4, 1.97, 32.08], [1.12, 5.14, 41.49], [1.75, 0.74, 39.64], [1.12, 5.14, 37.77], [1.75, 0.74, 35.9], [1.12, 5.14, 34.0], [1.74, 0.73, 32.15]], "largest_force_eV_per_A": 0.011}, "notes_on_the_results": {"warnings": ["The Fermi level has reached r²SCAN's own valence band, whose carriers hold it back, so the barriers are less sure. The edges are read just behind the relaxed atoms.", "The joined cell has rearranged, moving an atom of Se in ZnSe₂ by 1.9 Å, and another search could end elsewhere.", "The crystals have begun to react or mix, and the values include that. These atoms have lost at least half of their shortest bonds to their own crystal, and are bonded to the other: 1 Se of ZnSe₂ (from Se to Pd) and 1 Se of ZnSe₂ (from Zn to Pd)."]}, "run_times": ["structure search with the learned potential PET-MAD and D3 (78 atoms): 137 s on 16 vCPUs (Intel Xeon).", "r²SCAN+rVV10 potentials and edges of a bulk crystal in our DFT code (12 atoms): 4 s on 16 vCPUs (AMD EPYC).", "HSE06 band edges of a bulk crystal in our DFT code (12 atoms): 35 s on 16 vCPUs (Intel Xeon).", "r²SCAN+rVV10 relaxation of a slab in our DFT code, 3 runs (30 to 78 atoms): 22 to 492 s each on 16 vCPUs (AMD EPYC).", "r²SCAN+rVV10 single point of a slab in our DFT code, 3 runs (30 to 78 atoms): 48 to 294 s each on 16 vCPUs (AMD EPYC)."]}